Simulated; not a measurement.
{"series": "Adsorption of OHx on amorphous Al₂O₃ with 7.2 OH per nm²", "what_changes": "the number of H", "about": "These values are gathered from the members' own records, and the series may have further members that aren't given here. A pair of members is compared in the methods that have both. The methods disagree on it if two put it in opposite orders, each by more than any stated margin, and it's otherwise too close to tell if one is within that margin. Signs are counted likewise. A percentage is null where the mean size is within the margin. Agreement between methods doesn't show that they're right.", "quantities": [{"quantity": "adsorption energy, in eV", "methods_and_checks": ["Plane-wave PAW DFT, with one adsorbate in a periodic slab's cell. A learned potential proposed the poses, r²SCAN+rVV10 relaxed the best, and the other functionals took its lowest structure, which they relaxed again on metals and left as it was elsewhere, so another form may be lower in them. Each value is for the lowest structure found in which the adsorbate stays whole, counted from the clean slab and the free adsorbate, and is negative for binding. A member that reacted in every start, or in effect in its lowest structure, is missing. Reactions weren't searched for and no barrier was calculated, so a member with no remark on a lower product may be only metastable too. Members can also differ in their cell, as each one's coverage shows, and unlike surfaces in their slab's thickness and in how fully they're ended."], "members": [{"member": "O", "note": "0.9 per nm²; O bonded to the surface's Al at 1.93 Å, hydrogen-bonded, with 1 O–H bond of the slab opened, reaching below the outermost atoms; counted from a metastable form of the clean slab; the search also met a lower product of a reaction, at -1.89 eV in r²SCAN+rVV10; its class is unchecked against measurements", "r²SCAN+rVV10": -1.85, "rev-vdW-DF2": -2.16, "RPBE-D3": -1.75, "HSE06-D3": -1.61, "ωB97M-V": -1.75}, {"member": "OH", "note": "0.9 per nm²; O bonded to the surface's Al at 1.88 Å; counted from a metastable form of the clean slab; the search also met a lower product of a reaction, at -1.53 eV in r²SCAN+rVV10; its class is unchecked against measurements", "r²SCAN+rVV10": -1.1, "rev-vdW-DF2": -1.29, "RPBE-D3": -1.09, "HSE06-D3": -0.78, "ωB97M-V": -0.7}, {"member": "H2O", "note": "0.9 per nm²; O bonded to the surface's Al at 2.18 Å, hydrogen-bonded, reaching below the outermost atoms; counted from a metastable form of the clean slab; its class is unchecked against measurements", "r²SCAN+rVV10": -0.96, "rev-vdW-DF2": -0.81, "RPBE-D3": -0.72, "HSE06-D3": -0.82, "ωB97M-V": -0.94}], "agreement": {"margin": 0.05, "all methods": {"on_each_member's_sign": {"agree": 3, "disagree": 0}, "on_each_pair's_order": {"agree": 2, "disagree": 1}}, "rev-vdW-DF2 against r²SCAN+rVV10": {"on_each_member's_sign": {"agree": 3, "disagree": 0}, "on_each_pair's_order": {"agree": 3, "disagree": 0}, "mean_difference": -0.117, "mean_absolute_difference_as_percent_of_the_mean_size": 16.6, "mean_absolute_difference_in_changes_between_members_as_percent_of_their_mean_size": 51.7}, "RPBE-D3 against r²SCAN+rVV10": {"on_each_member's_sign": {"agree": 3, "disagree": 0}, "on_each_pair's_order": {"agree": 3, "disagree": 0}, "mean_difference": 0.117, "mean_absolute_difference_as_percent_of_the_mean_size": 9.0, "mean_absolute_difference_in_changes_between_members_as_percent_of_their_mean_size": 25.8}, "HSE06-D3 against r²SCAN+rVV10": {"on_each_member's_sign": {"agree": 3, "disagree": 0}, "on_each_pair's_order": {"agree": 2, "disagree": 0, "too_close_to_tell": 1}, "mean_difference": 0.233, "mean_absolute_difference_as_percent_of_the_mean_size": 17.9, "mean_absolute_difference_in_changes_between_members_as_percent_of_their_mean_size": 20.2}, "ωB97M-V against r²SCAN+rVV10": {"on_each_member's_sign": {"agree": 3, "disagree": 0}, "on_each_pair's_order": {"agree": 2, "disagree": 1}, "mean_difference": 0.173, "mean_absolute_difference_as_percent_of_the_mean_size": 13.3, "mean_absolute_difference_in_changes_between_members_as_percent_of_their_mean_size": 42.7}}}]}